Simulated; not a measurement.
{"property": "nucleation of a metal on a surface: a small cluster, flat against heaped", "metal": "Bi", "atoms": 3, "substrate": "bare rutile TiO₂(110)", "series": ["Bi clusters on bare rutile TiO₂(110), by the number of atoms", "Clusters of 3 atoms on bare rutile TiO₂(110), by the metal", "Clusters of 3 Bi atoms, by the substrate"], "slab": "The slab was cut from the bulk crystal, with 3 trilayers, of which the lowest is held. Its back has split water, which stands in for the crystal below. Its cell has 126 atoms. Binding on this face swings with the number of layers. The slab's highest filled level lies in its lower half, about 0.3 eV inside the upper half's gap.", "method": "Plane-wave PAW DFT, with a dipole correction, a 2×2 k-mesh and 0.03 eV of Gaussian smearing, from which the energies are extrapolated to none. r²SCAN+rVV10 (cutoff 570 eV) chose the structures. PBEsol (510 eV) and rev-vdW-DF2 (510 eV) relaxed those again wherever they give a value, with no wider search. All are on r²SCAN+rVV10's lattice. In the DFT code each final energy had a search for lower electronic states with collinear spins, which doesn't try every magnetic order. There is no spin–orbit, zero-point or thermal term, and no vibrations were calculated. The free atom is in each method's lowest state, which needn't be the real atom's.", "search": "The learned potentials PET-MAD-S v1.6.0 and PET-OMat-S v1.0.0 (with D3) and a third one relaxed 390 random, grown and altered starts, and any that split or came within 4.3 Å of its periodic image was dropped. r²SCAN+rVV10 at 450 eV on a 1×1 k-mesh shifted off Γ began to relax 17 of their low structures, and went on with 8, of which 4 had the full settings. A potential also chose some of the relaxations' steps, but every structure here ends on DFT's own forces (at most 0.06 eV/Å, or 0.08 in the other relaxed methods).", "definitions": "A cluster is heaped if an atom sits on top of others, or stands over 1.2 Å above one and clearly further from the slab, so an upright one counts. Any other is called flat, and can be tilted, puckered or even three-dimensional. Either may be a saddle. One under which a bond of the slab has parted counts apart, as reacted. Reactions, alloying and defects weren't searched for. But for their difference, the energies are of the lower of flat and heaped, and a positive binding is a gain.", "known_errors": "This method missed our own marks against measurements. In r²SCAN+rVV10, dimers' binding on metals had a median error of 47% (0.09 eV; always guessing the measured median gives 34%), too strong in 6 of 14, with the right sign in 10 of 11 changes over 0.1 eV. Lone atoms' binding, nearly all on metals, had a median error of 26% (0.53 eV; always guessing the measured median gives 15%), too strong in 21 of 26, with the right sign in 48 of 62 changes over 0.1 eV. Whether the flat cluster of six is the lower gave the observed wetting in 50 of 59 pairs, and wrongly said 'wets' in 9 and 'does not wet' in 0, while guessing that metals alone are wetted gets 50. No nitride, silica or passivated face was among these. A search of twice the effort from another seed, on 25 random pairs of this sort, ended over 0.1 eV lower for 8 of 129 structures and as much higher for 1 (by at most 1.2 eV, or 11% of that one's binding against free atoms). It found 6 forms that the first hadn't, and missed 3. With a denser mesh (and a metal one layer thicker) or a wider sheet, the binding per atom of 12 clusters of four against free atoms moved by at most 0.09 eV (2%). Heaped less flat moved by at most 0.11 eV (10% of its mean size), but for one case whose new search missed the lowest heap, by 2.0 eV.", "energies_eV": {"heaped less flat, for the whole cluster (positive if flat is lower)": {"r²SCAN+rVV10": 1.18, "PBEsol": 1.09, "rev-vdW-DF2": 1.08}, "binding per atom, against lone adatoms": {"r²SCAN+rVV10": 1.16, "PBEsol": 1.36, "rev-vdW-DF2": 1.26}, "binding of the last atom, against a lone adatom": {"r²SCAN+rVV10": 2.01, "PBEsol": 2.33, "rev-vdW-DF2": 2.11}, "binding per atom, against free atoms": {"r²SCAN+rVV10": 2.1, "PBEsol": 2.4, "rev-vdW-DF2": 2.37}}, "agreement_on_the_sign": {"heaped less flat, for the whole cluster (positive if flat is lower)": "all 3 methods agree", "binding per atom, against lone adatoms": "all 3 methods agree"}, "structures_in_r²SCAN+rVV10": {"surface_cell_ang": [[10.97, 0.0], [3.31, 10.46]], "flat": {"shape": "planar", "raised_atoms": 0, "distances_between_neighbours_ang": [2.91, 2.97, 2.98], "each_atom's_nearest_in_the_slab_ang": ["Ti 3.23", "O 2.22", "O 2.24"], "heights_over_the_clean_slab's_highest_atom_but_H_ang": [1.79, 2.14, 1.98], "largest_move_of_a_slab_atom_but_H_ang": 0.23, "bader_charge_e": 0.88, "atoms'_Hirshfeld_moments_muB": [0.0, 0.0, 0.0], "moment_of_the_cell_muB": 0.5, "work_function_eV": 4.09, "binding_within_the_cluster_lifted_off_and_frozen_eV": 4.34, "binding_of_that_frozen_cluster_to_the_slab_eV": 1.95, "distance_to_its_periodic_image_ang": 8.1, "atoms_from_its_middle_ang": ["Bi 1.29 -1.07 -0.18", "Bi 0.34 1.65 0.17", "Bi -1.63 -0.58 0.01"], "nearest_slab_atoms_ang": ["O -0.03 2.00 -1.99", "O -2.33 0.23 -1.96", "Ti 1.88 -0.58 -3.32", "O 1.40 -2.48 -3.15", "O -0.06 -0.46 -3.23"]}, "heaped": {"shape": "planar", "raised_atoms": 1, "distances_between_neighbours_ang": [2.79, 2.89], "each_atom's_nearest_in_the_slab_ang": ["O 3.93", "O 2.22", "O 2.17"], "heights_over_the_clean_slab's_highest_atom_but_H_ang": [3.17, 1.39, 2.04], "largest_move_of_a_slab_atom_but_H_ang": 0.22, "bader_charge_e": 1.0, "atoms'_Hirshfeld_moments_muB": [0.0, 0.0, 0.0], "moment_of_the_cell_muB": 0.4, "work_function_eV": 4.2, "binding_within_the_cluster_lifted_off_and_frozen_eV": 3.43, "binding_of_that_frozen_cluster_to_the_slab_eV": 1.68, "distance_to_its_periodic_image_ang": 6.8, "atoms_from_its_middle_ang": ["Bi -0.50 0.44 0.97", "Bi 1.44 1.64 -0.81", "Bi -0.94 -2.08 -0.16"], "nearest_slab_atoms_ang": ["O -0.16 -1.89 -2.18", "O 2.12 0.02 -2.17", "O 2.32 2.36 -3.48", "O -2.48 -3.61 -2.23", "Ti 0.28 2.52 -3.51", "O -0.17 0.56 -3.40"]}}, "lone_adatom": {"binding_against_the_free_atom_eV": {"r²SCAN+rVV10": 0.94, "PBEsol": 1.04, "rev-vdW-DF2": 1.11}, "in_r²SCAN+rVV10": {"each_atom's_nearest_in_the_slab_ang": ["O 2.19"], "heights_over_the_clean_slab's_highest_atom_but_H_ang": [1.4], "largest_move_of_a_slab_atom_but_H_ang": 0.22, "bader_charge_e": 0.45, "atoms'_Hirshfeld_moments_muB": [1.0], "moment_of_the_cell_muB": 1.0, "highest_filled_and_lowest_empty_level_on_the_mesh_from_the_vacuum_eV": [-5.34, -4.77]}}, "free_atom's_unpaired_electrons": {"r²SCAN+rVV10": 3.0, "PBEsol": 3.0, "rev-vdW-DF2": 3.0, "HSE06+D3(BJ)": 3.0}, "clean_slab_in_r²SCAN+rVV10": {"band_edges_from_the_vacuum_on_a_2x2_mesh_through_Gamma_eV": [-7.53, -5.3]}, "other_runs": "Those of the lone adatom, the clean slab and the other references are in this pair's record of two atoms, and each smaller cluster's in its own.", "run_times": ["relaxations with a learned potential, and not DFT, 4 runs (129 atoms): 2 to 21 s each on one shared H100.", "search for a cluster's structures on the learned potential PET-MAD-S v1.6.0 (129 atoms): 529 s on 8 vCPUs (Intel Xeon).", "search for a cluster's structures on the learned potential PET-OMat-S v1.0.0 (129 atoms): 936 s on 8 vCPUs (AMD EPYC).", "r²SCAN+rVV10 points of a first look at a cluster, in the DFT code, 10 runs (129 atoms): 12 to 21 s each on one H100.", "r²SCAN+rVV10 points of a first look at a cluster (first steps chosen on PET-MAD-S v1.6.0, corrected to them), in the DFT code, 4 runs (129 atoms): 22 to 32 s each on one H100.", "r²SCAN+rVV10 points of a first look at a cluster (first steps chosen on PET-OMat-S v1.0.0, corrected to them), in the DFT code, 3 runs (129 atoms): 21 to 29 s each on one H100.", "r²SCAN+rVV10 points that relax a cluster (first steps chosen on PET-MAD-S v1.6.0, corrected to them), in the DFT code, 3 runs (129 atoms): 30 to 60 s each on one H100.", "r²SCAN+rVV10 points that relax a cluster (first steps chosen on PET-OMat-S v1.0.0, corrected to them), in the DFT code, 3 runs (129 atoms): 22 to 56 s each on one H100.", "r²SCAN+rVV10 points that relax a cluster, in the DFT code, 2 runs (129 atoms): 18 to 31 s each on one H100.", "r²SCAN+rVV10 points that relax a cluster, with the search for lower states (first steps chosen on PET-MAD-S v1.6.0, corrected to them), in the DFT code, 2 runs (129 atoms): 70 to 109 s each on one H100.", "r²SCAN+rVV10 points that relax a cluster, with the search for lower states (first steps chosen on PET-OMat-S v1.0.0, corrected to them), in the DFT code, 2 runs (129 atoms): 59 to 120 s each on one H100.", "PBEsol points that relax a cluster, with the search for lower states (first steps chosen on PET-OMat-S v1.0.0, corrected to them), in the DFT code, 2 runs (129 atoms): 39 to 47 s each on one H100.", "rev-vdW-DF2 points that relax a cluster, with the search for lower states (first steps chosen on PET-OMat-S v1.0.0, corrected to them), in the DFT code, 2 runs (129 atoms): 41 to 68 s each on one H100.", "r²SCAN+rVV10 single points of a cluster lifted off its slab, with the search for lower states, in the DFT code, 2 runs (3 atoms): 12 to 15 s each on one H100."]}